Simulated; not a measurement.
{"series": "Thermal ALD on Ru(0001) from Ru(tmm)(CO)3", "what_changes": "the co-reactant", "about": "These values are gathered from the members' own records, and the series may have further members that aren't given here. A pair of members is compared in the methods that have both. The methods disagree on it if two put it in opposite orders, each by more than any stated margin, and it's otherwise too close to tell if one is within that margin. Signs are counted likewise. A percentage is null where the mean size is within the margin. Agreement between methods doesn't show that they're right.", "quantities": [{"quantity": "the lowest temperature at which the film grows, limited or not, in K", "methods_and_checks": ["Our own mean-field simulations of thermal ALD on one face of the film, every 25 °C from 50 to 650 °C, with rate constants from plane-wave DFT: rev-vdW-DF2's structures and vibrations, and each functional's single points. Doses are 10 Pa of the precursor for 2 s and 100 Pa of each co-reactant for 10 s. optB88-vdW is close kin to rev-vdW-DF2, and RPBE has no dispersion, which can give a molecule a false barrier to landing. The model has only the film's own surface and buries free carbon only where a quantity says so, so it can miss the decomposition that ends a real window. It assumes that by-products never return, so that an uphill cycle can run, that a dose of Si or B limits itself, and that just one layer of a compound film can react in a cycle, and mixes freely. It also assumes that H and a co-reactant's own species don't crowd the precursor's, though in DFT's layers they do. Many windows rest on that, so a note gives rev-vdW-DF2's value with shared crowding where it differs. Each cycle has its own list of steps, whose choice can change a carbon-bearing precursor's growth hundreds of times, and decide whether there is any. A full layer can jam, since a step's products need their whole size in it, which can give a false lack of growth. Growth can be very sensitive to those sizes: making one residue 7% smaller cut one cycle's a hundredfold, and giving fragments that differ only in H their own sizes, in place of one, moved some onsets by over 200 K, in several functionals alike. Growth counts as the film's where it's near its composition, the precursor doesn't go on depositing with its residues, and no one foreign solid stays favoured, with over one atom a nm² of its foreign elements on the face, through all the doses (in unlimited growth, the precursor's) of the last cycle, or of most of the last ones where they swing. One usually is after some dose, so a real film may be impure. Growth doesn't count as self-limited where a longer dose of the precursor, or of a co-reactant with Al or Zn, was found to raise the deposit steeply, to several layers. All four functionals put every checked deposition from a halide, a carbonyl or RuO4 too far uphill, by about half of its enthalpy's mean size, so a lack of growth, or etching, may be false even where they agree. This model missed our pass mark against published processes (70% of each outcome right, and temperatures within 50 K, better than guessing their median and 75% in order). So did an earlier version, whose cases guided its changes. It ran at its own doses, on flat faces, and is fitted to no case, but wasn't built blind to any. Growth counted, self-limited or not, at any temperature that the paper tried, unless one foreign solid stayed favoured. The figures are rev-vdW-DF2's. Its new cases are too few for a pass. Of 6 processes that grew the metal, it grew it in 3, but all of those are just old cases with one more dose. In 6 that grew an oxide or a nitride, it grew no metal, but nothing else either. For 7 precursors, its temperatures of decomposition were a mean 219 K from the published ones (42% of the absolute temperature; +162 K with its sign), or 120 K (23%; +40 K) if their carbon can become graphite, against 85 K for guessing their median. Many of the published ones are only upper bounds, and one is disputed. On the old cases, which are no test of the changes, it grew the metal in 19 of the 24 that did (RPBE in 4, and rev-vdW-DF2 in 2 if every adsorbate crowds every other), and wrongly in 3 of the 11 that didn't. It was off by 78 K (16%; +58 K) in 18 lowest reported temperatures of growth, against 47 K for guessing, and by 267 K (50%; +255 K) in 8 of decomposition, or 126 K (24%; +37 K) with graphite, against 86 K. Temperatures outside 50 to 650 °C count as those ends, and without graphite 9 of the 15 precursors didn't decompose below 650 °C. Most of the processes that grew the metal burn the ligands of Ru, Rh or Ir, and none confirms the model's growth from a chloride, or of a silicide or an aluminide. The model also missed our pass mark on published processes for Co, Cu, Ni, Pt, W and four nitrides, with no silicide or aluminide among them. They were listed beforehand, but the model was then changed after runs on closely related cycles, and a few weren't calculated. In rev-vdW-DF2 it grew the metal in 13 of 15 that did (7 if every adsorbate crowds every other, and 4 in RPBE), though two of those were only a Cu precursor's own decomposition. The count stayed at 13 until more of nitrogen's steps were added, which made it 14, but that came after these results had been seen, so the gain is no test. It grew the metal in just 2 of 12 more that had been set aside as poorer tests. It grew a conducting nitride in 2 of 10 that did, and only from 450 °C. Of 28 that gave an oxide, another nitride or nothing, it wrongly grew the conductor in 11 (4 with that crowding), and nothing in 14. With O₂ or O₃ as the only co-reactant, all 12 processes of Co, Cu, Ni and W really gave oxides, but it gave the metal in 7. It was off by a mean 122 K (23% of the absolute temperature; +89 K with its sign) in 11 lowest reported temperatures of growth, most of all on the nitrides, against 79 K for guessing their median. In 11 temperatures of decomposition, many only bounds and none on Cu or Ni, it was off by 264 K (51%; +264 K), or 135 K (26%; +84 K) with graphite, against 66 K. Those figures count as 650 °C the 2 that didn't grow below that, and the 7 that didn't decompose (1 with graphite)."], "members": [{"member": "(CH3)2NNH2", "note": "None up to 923 K in rev-vdW-DF2, r²SCAN+rVV10 and optB88-vdW. The cycles already deposit from 573 K in rev-vdW-DF2 (solid C), 623 K in r²SCAN+rVV10 (solid C), 523 K in optB88-vdW (solid C) and 673 K in RPBE (solid C), and only the favouring of that solid keeps this from counting. How much of it would form wasn't calculated. The precursor's carbon has no sink in the model's main runs, so any that stays shuts the face, and limits the growth by assumption. A lack of deposition by the precursor alone, or a window's upper end, is therefore no sign that it's stable. In the other limit, if its carbon can also become graphite with no barrier, which may be too easy, the precursor alone first goes on depositing at 300 °C in rev-vdW-DF2. Only bare C atoms and chains become graphite, so any other fragments can jam the face, and delay that by over 100 K. At 225 °C in optB88-vdW the cycles don't settle, but swing, and their mean is given. Such swings need the model's uniform layer, and may not be real.", "RPBE": 723.0}, {"member": "(CH3)3CNH2", "note": "None up to 923 K in rev-vdW-DF2, r²SCAN+rVV10, optB88-vdW and RPBE. The cycles already deposit from 573 K in optB88-vdW (solid C), and only the favouring of that solid keeps this from counting. How much of it would form wasn't calculated. The precursor's carbon has no sink in the model's main runs, so any that stays shuts the face, and limits the growth by assumption. A lack of deposition by the precursor alone, or a window's upper end, is therefore no sign that it's stable. In the other limit, if its carbon can also become graphite with no barrier, which may be too easy, the precursor alone first goes on depositing at 300 °C in rev-vdW-DF2. Only bare C atoms and chains become graphite, so any other fragments can jam the face, and delay that by over 100 K."}, {"member": "CH3CH(CH3)OH", "note": "None up to 923 K in rev-vdW-DF2, r²SCAN+rVV10, optB88-vdW and RPBE. The cycles already deposit from 573 K in optB88-vdW (solid C), and only the favouring of that solid keeps this from counting. How much of it would form wasn't calculated. The precursor's carbon has no sink in the model's main runs, so any that stays shuts the face, and limits the growth by assumption. A lack of deposition by the precursor alone, or a window's upper end, is therefore no sign that it's stable. In the other limit, if its carbon can also become graphite with no barrier, which may be too easy, the precursor alone first goes on depositing at 300 °C in rev-vdW-DF2. Only bare C atoms and chains become graphite, so any other fragments can jam the face, and delay that by over 100 K."}, {"member": "CH3CH2I and then H2", "note": "None up to 923 K in rev-vdW-DF2 and optB88-vdW. The cycles already deposit from 423 K in rev-vdW-DF2 (solid C), 398 K in r²SCAN+rVV10 (solid C), 373 K in optB88-vdW (solid C) and 423 K in RPBE (solid C), and only the favouring of that solid keeps this from counting. How much of it would form wasn't calculated. The precursor's carbon has no sink in the model's main runs, so any that stays shuts the face, and limits the growth by assumption. A lack of deposition by the precursor alone, or a window's upper end, is therefore no sign that it's stable. In the other limit, if its carbon can also become graphite with no barrier, which may be too easy, the precursor alone first goes on depositing at 300 °C in rev-vdW-DF2. Only bare C atoms and chains become graphite, so any other fragments can jam the face, and delay that by over 100 K. ", "r²SCAN+rVV10": 598.0, "RPBE": 923.0}, {"member": "CH3CH2OH", "note": "None up to 923 K in rev-vdW-DF2, r²SCAN+rVV10, optB88-vdW and RPBE. The cycles already deposit from 598 K in optB88-vdW (solid C), and only the favouring of that solid keeps this from counting. How much of it would form wasn't calculated. The precursor's carbon has no sink in the model's main runs, so any that stays shuts the face, and limits the growth by assumption. A lack of deposition by the precursor alone, or a window's upper end, is therefore no sign that it's stable. In the other limit, if its carbon can also become graphite with no barrier, which may be too easy, the precursor alone first goes on depositing at 300 °C in rev-vdW-DF2. Only bare C atoms and chains become graphite, so any other fragments can jam the face, and delay that by over 100 K."}, {"member": "CH3OH", "note": "None up to 923 K in rev-vdW-DF2, r²SCAN+rVV10, optB88-vdW and RPBE. The cycles already deposit from 598 K in optB88-vdW (solid C), and only the favouring of that solid keeps this from counting. How much of it would form wasn't calculated. The precursor's carbon has no sink in the model's main runs, so any that stays shuts the face, and limits the growth by assumption. A lack of deposition by the precursor alone, or a window's upper end, is therefore no sign that it's stable. In the other limit, if its carbon can also become graphite with no barrier, which may be too easy, the precursor alone first goes on depositing at 300 °C in rev-vdW-DF2. Only bare C atoms and chains become graphite, so any other fragments can jam the face, and delay that by over 100 K."}, {"member": "H2", "note": "None up to 923 K in rev-vdW-DF2 and optB88-vdW. The cycles already deposit from 423 K in rev-vdW-DF2 (solid C), 398 K in r²SCAN+rVV10 (solid C), 373 K in optB88-vdW (solid C) and 423 K in RPBE (solid C), and only the favouring of that solid keeps this from counting. How much of it would form wasn't calculated. The precursor's carbon has no sink in the model's main runs, so any that stays shuts the face, and limits the growth by assumption. A lack of deposition by the precursor alone, or a window's upper end, is therefore no sign that it's stable. In the other limit, if its carbon can also become graphite with no barrier, which may be too easy, the precursor alone first goes on depositing at 300 °C in rev-vdW-DF2. Only bare C atoms and chains become graphite, so any other fragments can jam the face, and delay that by over 100 K. ", "r²SCAN+rVV10": 598.0, "RPBE": 923.0}, {"member": "H2O", "note": "With shared crowding, none. The cycles already deposit from 523 K in rev-vdW-DF2 (solid C), 548 K in r²SCAN+rVV10 (solid C), 498 K in optB88-vdW (solid C) and 573 K in RPBE (solid C), and only the favouring of that solid keeps this from counting. How much of it would form wasn't calculated. At 350 °C rev-vdW-DF2 favours solid C after Ru(tmm)(CO)3, by 1.08 eV an atom; and RuO2 after H2O, by 0.19 eV an atom. The model keeps such atoms on top, for another dose to remove, so a real film may be less pure, or that solid. The precursor's carbon has no sink in the model's main runs, so any that stays shuts the face, and limits the growth by assumption. A lack of deposition by the precursor alone, or a window's upper end, is therefore no sign that it's stable. In the other limit, if its carbon can also become graphite with no barrier, which may be too easy, the precursor alone first goes on depositing at 300 °C in rev-vdW-DF2. Only bare C atoms and chains become graphite, so any other fragments can jam the face, and delay that by over 100 K.", "rev-vdW-DF2": 573.0, "r²SCAN+rVV10": 598.0, "optB88-vdW": 573.0, "RPBE": 648.0}, {"member": "HCHO", "note": "None up to 923 K in rev-vdW-DF2, r²SCAN+rVV10, optB88-vdW and RPBE. The cycles already deposit from 473 K in rev-vdW-DF2 (solid C), 473 K in r²SCAN+rVV10 (solid C) and 498 K in optB88-vdW (solid C), and only the favouring of that solid keeps this from counting. How much of it would form wasn't calculated. The precursor's carbon has no sink in the model's main runs, so any that stays shuts the face, and limits the growth by assumption. A lack of deposition by the precursor alone, or a window's upper end, is therefore no sign that it's stable. In the other limit, if its carbon can also become graphite with no barrier, which may be too easy, the precursor alone first goes on depositing at 300 °C in rev-vdW-DF2. Only bare C atoms and chains become graphite, so any other fragments can jam the face, and delay that by over 100 K."}, {"member": "HCOOH", "note": "None up to 923 K in r²SCAN+rVV10 and optB88-vdW. With shared crowding, none. The cycles already deposit from 548 K in rev-vdW-DF2 (solid C), 573 K in r²SCAN+rVV10 (solid C), 548 K in optB88-vdW (solid C) and 673 K in RPBE (solid C), and only the favouring of that solid keeps this from counting. How much of it would form wasn't calculated. At 375 °C rev-vdW-DF2 favours solid C after Ru(tmm)(CO)3, by 1.13 eV an atom. The model keeps such atoms on top, for another dose to remove, so a real film may be less pure, or that solid. The precursor's carbon has no sink in the model's main runs, so any that stays shuts the face, and limits the growth by assumption. A lack of deposition by the precursor alone, or a window's upper end, is therefore no sign that it's stable. In the other limit, if its carbon can also become graphite with no barrier, which may be too easy, the precursor alone first goes on depositing at 300 °C in rev-vdW-DF2. Only bare C atoms and chains become graphite, so any other fragments can jam the face, and delay that by over 100 K.", "rev-vdW-DF2": 648.0, "RPBE": 723.0}, {"member": "HI and then H2", "note": "None up to 923 K in rev-vdW-DF2 and optB88-vdW. The cycles already deposit from 423 K in rev-vdW-DF2 (solid C), 398 K in r²SCAN+rVV10 (solid C), 373 K in optB88-vdW (solid C) and 423 K in RPBE (solid C), and only the favouring of that solid keeps this from counting. How much of it would form wasn't calculated. The precursor's carbon has no sink in the model's main runs, so any that stays shuts the face, and limits the growth by assumption. A lack of deposition by the precursor alone, or a window's upper end, is therefore no sign that it's stable. In the other limit, if its carbon can also become graphite with no barrier, which may be too easy, the precursor alone first goes on depositing at 300 °C in rev-vdW-DF2. Only bare C atoms and chains become graphite, so any other fragments can jam the face, and delay that by over 100 K. ", "r²SCAN+rVV10": 598.0, "RPBE": 923.0}, {"member": "N2H4", "note": "With shared crowding, none. The cycles already deposit from 573 K in rev-vdW-DF2 (solid C), 548 K in optB88-vdW (solid C) and 573 K in RPBE (solid C), and only the favouring of that solid keeps this from counting. How much of it would form wasn't calculated. At 350 °C rev-vdW-DF2 favours solid C after Ru(tmm)(CO)3, by 1.15 eV an atom. The model keeps such atoms on top, for another dose to remove, so a real film may be less pure, or that solid. The precursor's carbon has no sink in the model's main runs, so any that stays shuts the face, and limits the growth by assumption. A lack of deposition by the precursor alone, or a window's upper end, is therefore no sign that it's stable. In the other limit, if its carbon can also become graphite with no barrier, which may be too easy, the precursor alone first goes on depositing at 300 °C in rev-vdW-DF2. Only bare C atoms and chains become graphite, so any other fragments can jam the face, and delay that by over 100 K.", "rev-vdW-DF2": 598.0, "r²SCAN+rVV10": 623.0, "optB88-vdW": 573.0, "RPBE": 623.0}, {"member": "N2O", "note": "With shared crowding, none. The cycles already deposit from 498 K in rev-vdW-DF2 (solid C), 548 K in r²SCAN+rVV10 (solid C), 523 K in optB88-vdW (solid C) and 598 K in RPBE (solid C), and only the favouring of that solid keeps this from counting. How much of it would form wasn't calculated. At 350 °C rev-vdW-DF2 favours solid C after Ru(tmm)(CO)3, by 1.00 eV an atom; and RuO2 after N2O, by 0.04 eV an atom. The model keeps such atoms on top, for another dose to remove, so a real film may be less pure, or that solid. The precursor's carbon has no sink in the model's main runs, so any that stays shuts the face, and limits the growth by assumption. A lack of deposition by the precursor alone, or a window's upper end, is therefore no sign that it's stable. In the other limit, if its carbon can also become graphite with no barrier, which may be too easy, the precursor alone first goes on depositing at 300 °C in rev-vdW-DF2. Only bare C atoms and chains become graphite, so any other fragments can jam the face, and delay that by over 100 K.", "rev-vdW-DF2": 573.0, "r²SCAN+rVV10": 598.0, "optB88-vdW": 598.0, "RPBE": 698.0}, {"member": "NH3", "note": "None up to 923 K in rev-vdW-DF2, r²SCAN+rVV10 and optB88-vdW. The cycles already deposit from 598 K in rev-vdW-DF2 (solid C), 573 K in optB88-vdW (solid C) and 798 K in RPBE (solid C), and only the favouring of that solid keeps this from counting. How much of it would form wasn't calculated. The precursor's carbon has no sink in the model's main runs, so any that stays shuts the face, and limits the growth by assumption. A lack of deposition by the precursor alone, or a window's upper end, is therefore no sign that it's stable. In the other limit, if its carbon can also become graphite with no barrier, which may be too easy, the precursor alone first goes on depositing at 300 °C in rev-vdW-DF2. Only bare C atoms and chains become graphite, so any other fragments can jam the face, and delay that by over 100 K.", "RPBE": 898.0}, {"member": "NH3 and then H2", "note": "None up to 923 K in rev-vdW-DF2 and optB88-vdW. The cycles already deposit from 423 K in rev-vdW-DF2 (solid C), 398 K in r²SCAN+rVV10 (solid C), 373 K in optB88-vdW (solid C) and 423 K in RPBE (solid C), and only the favouring of that solid keeps this from counting. How much of it would form wasn't calculated. The precursor's carbon has no sink in the model's main runs, so any that stays shuts the face, and limits the growth by assumption. A lack of deposition by the precursor alone, or a window's upper end, is therefore no sign that it's stable. In the other limit, if its carbon can also become graphite with no barrier, which may be too easy, the precursor alone first goes on depositing at 300 °C in rev-vdW-DF2. Only bare C atoms and chains become graphite, so any other fragments can jam the face, and delay that by over 100 K. ", "r²SCAN+rVV10": 598.0, "RPBE": 848.0}, {"member": "O2", "note": "With shared crowding, none. At 250 °C rev-vdW-DF2 favours solid C after Ru(tmm)(CO)3, by 1.01 eV an atom; and RuO2 after O2, by 0.72 eV an atom. The model keeps such atoms on top, for another dose to remove, so a real film may be less pure, or that solid. The precursor's carbon has no sink in the model's main runs, so any that stays shuts the face, and limits the growth by assumption. A lack of deposition by the precursor alone, or a window's upper end, is therefore no sign that it's stable. In the other limit, if its carbon can also become graphite with no barrier, which may be too easy, the precursor alone first goes on depositing at 300 °C in rev-vdW-DF2. Only bare C atoms and chains become graphite, so any other fragments can jam the face, and delay that by over 100 K. RuO2 leaves as fast as its vapour pressure in the model allows at 500 °C in RPBE. That rate is an upper bound, and the pressure can be several powers of ten off, so any etching, onset or end of growth there is unsure.", "rev-vdW-DF2": 373.0, "r²SCAN+rVV10": 423.0, "optB88-vdW": 373.0, "RPBE": 423.0}, {"member": "O2 and then CH3OH", "note": "With shared crowding, 623 K. At 225 °C rev-vdW-DF2 favours solid C after Ru(tmm)(CO)3, by 1.01 eV an atom; and RuO2 after O2, by 0.74 eV an atom; and C after CH3OH, by 0.26 eV an atom. The model keeps such atoms on top, for another dose to remove, so a real film may be less pure, or that solid. The precursor's carbon has no sink in the model's main runs, so any that stays shuts the face, and limits the growth by assumption. A lack of deposition by the precursor alone, or a window's upper end, is therefore no sign that it's stable. In the other limit, if its carbon can also become graphite with no barrier, which may be too easy, the precursor alone first goes on depositing at 300 °C in rev-vdW-DF2. Only bare C atoms and chains become graphite, so any other fragments can jam the face, and delay that by over 100 K. RuO2 leaves as fast as its vapour pressure in the model allows at 500 °C in RPBE. That rate is an upper bound, and the pressure can be several powers of ten off, so any etching, onset or end of growth there is unsure.", "rev-vdW-DF2": 348.0, "r²SCAN+rVV10": 373.0, "optB88-vdW": 373.0, "RPBE": 423.0}, {"member": "O2 and then H2", "note": "With shared crowding, 598 K. At 250 °C rev-vdW-DF2 favours solid C after Ru(tmm)(CO)3, by 1.01 eV an atom; and RuO2 after O2, by 0.72 eV an atom. The model keeps such atoms on top, for another dose to remove, so a real film may be less pure, or that solid. The precursor's carbon has no sink in the model's main runs, so any that stays shuts the face, and limits the growth by assumption. A lack of deposition by the precursor alone, or a window's upper end, is therefore no sign that it's stable. In the other limit, if its carbon can also become graphite with no barrier, which may be too easy, the precursor alone first goes on depositing at 300 °C in rev-vdW-DF2. Only bare C atoms and chains become graphite, so any other fragments can jam the face, and delay that by over 100 K. RuO2 leaves as fast as its vapour pressure in the model allows at 500 °C in RPBE. That rate is an upper bound, and the pressure can be several powers of ten off, so any etching, onset or end of growth there is unsure.", "rev-vdW-DF2": 373.0, "r²SCAN+rVV10": 423.0, "optB88-vdW": 373.0, "RPBE": 398.0}, {"member": "O2 and then NH3", "note": "With shared crowding, none. At 250 °C rev-vdW-DF2 favours solid C after Ru(tmm)(CO)3, by 1.01 eV an atom; and RuO2 after O2, by 0.72 eV an atom; and RuO2 after NH3, by 0.48 eV an atom. The model keeps such atoms on top, for another dose to remove, so a real film may be less pure, or that solid. The precursor's carbon has no sink in the model's main runs, so any that stays shuts the face, and limits the growth by assumption. A lack of deposition by the precursor alone, or a window's upper end, is therefore no sign that it's stable. In the other limit, if its carbon can also become graphite with no barrier, which may be too easy, the precursor alone first goes on depositing at 300 °C in rev-vdW-DF2. Only bare C atoms and chains become graphite, so any other fragments can jam the face, and delay that by over 100 K. RuO2 leaves as fast as its vapour pressure in the model allows at 500 °C in RPBE. That rate is an upper bound, and the pressure can be several powers of ten off, so any etching, onset or end of growth there is unsure.", "rev-vdW-DF2": 373.0, "r²SCAN+rVV10": 423.0, "optB88-vdW": 373.0, "RPBE": 423.0}, {"member": "O3", "note": "With shared crowding, none. At 250 °C rev-vdW-DF2 favours solid C after Ru(tmm)(CO)3, by 1.01 eV an atom; and RuO2 after O3, by 0.84 eV an atom. The model keeps such atoms on top, for another dose to remove, so a real film may be less pure, or that solid. The precursor's carbon has no sink in the model's main runs, so any that stays shuts the face, and limits the growth by assumption. A lack of deposition by the precursor alone, or a window's upper end, is therefore no sign that it's stable. In the other limit, if its carbon can also become graphite with no barrier, which may be too easy, the precursor alone first goes on depositing at 300 °C in rev-vdW-DF2. Only bare C atoms and chains become graphite, so any other fragments can jam the face, and delay that by over 100 K.", "rev-vdW-DF2": 373.0, "r²SCAN+rVV10": 423.0, "optB88-vdW": 373.0, "RPBE": 398.0}, {"member": "O3 and then H2", "note": "With shared crowding, 598 K. At 250 °C rev-vdW-DF2 favours solid C after Ru(tmm)(CO)3, by 1.01 eV an atom; and RuO2 after O3, by 0.84 eV an atom. The model keeps such atoms on top, for another dose to remove, so a real film may be less pure, or that solid. The precursor's carbon has no sink in the model's main runs, so any that stays shuts the face, and limits the growth by assumption. A lack of deposition by the precursor alone, or a window's upper end, is therefore no sign that it's stable. In the other limit, if its carbon can also become graphite with no barrier, which may be too easy, the precursor alone first goes on depositing at 300 °C in rev-vdW-DF2. Only bare C atoms and chains become graphite, so any other fragments can jam the face, and delay that by over 100 K.", "rev-vdW-DF2": 373.0, "r²SCAN+rVV10": 423.0, "optB88-vdW": 373.0, "RPBE": 398.0}, {"member": "chd", "note": "None up to 923 K in rev-vdW-DF2, r²SCAN+rVV10, optB88-vdW and RPBE. In rev-vdW-DF2 and optB88-vdW it may lie at a temperature above 673 K whose equations couldn't be integrated. The precursor's carbon has no sink in the model's main runs, so any that stays shuts the face, and limits the growth by assumption. A lack of deposition by the precursor alone, or a window's upper end, is therefore no sign that it's stable. In the other limit, if its carbon can also become graphite with no barrier, which may be too easy, the precursor alone first goes on depositing at 300 °C in rev-vdW-DF2. Only bare C atoms and chains become graphite, so any other fragments can jam the face, and delay that by over 100 K."}], "agreement": {"margin": 25.0, "all methods but RPBE": {"on_each_member's_sign": {"agree": 9, "disagree": 0}, "on_each_pair's_order": {"agree": 18, "disagree": 0, "too_close_to_tell": 18}}, "all methods": {"on_each_member's_sign": {"agree": 14, "disagree": 0}, "on_each_pair's_order": {"agree": 50, "disagree": 0, "too_close_to_tell": 37}}, "rev-vdW-DF2 against r²SCAN+rVV10": {"on_each_member's_sign": {"agree": 9, "disagree": 0}, "on_each_pair's_order": {"agree": 18, "disagree": 0, "too_close_to_tell": 18}, "mean_difference": -38.9, "mean_absolute_difference_as_percent_of_the_mean_size": 8.1, "mean_absolute_difference_in_changes_between_members_as_percent_of_their_mean_size": 13.3}, "optB88-vdW against r²SCAN+rVV10": {"on_each_member's_sign": {"agree": 9, "disagree": 0}, "on_each_pair's_order": {"agree": 18, "disagree": 0, "too_close_to_tell": 18}, "mean_difference": -36.1, "mean_absolute_difference_as_percent_of_the_mean_size": 7.5, "mean_absolute_difference_in_changes_between_members_as_percent_of_their_mean_size": 21.3}, "RPBE against r²SCAN+rVV10": {"on_each_member's_sign": {"agree": 13, "disagree": 0}, "on_each_pair's_order": {"agree": 42, "disagree": 0, "too_close_to_tell": 36}, "mean_difference": 104.0, "mean_absolute_difference_as_percent_of_the_mean_size": 22.4, "mean_absolute_difference_in_changes_between_members_as_percent_of_their_mean_size": 151.5}}}, {"quantity": "the width of the film's window of self-limited growth up to 400 °C, in K (25 for each temperature in it)", "methods_and_checks": ["Our own mean-field simulations of thermal ALD on one face of the film, every 25 °C from 50 to 650 °C, with rate constants from plane-wave DFT: rev-vdW-DF2's structures and vibrations, and each functional's single points. Doses are 10 Pa of the precursor for 2 s and 100 Pa of each co-reactant for 10 s. optB88-vdW is close kin to rev-vdW-DF2, and RPBE has no dispersion, which can give a molecule a false barrier to landing. The model has only the film's own surface and buries free carbon only where a quantity says so, so it can miss the decomposition that ends a real window. It assumes that by-products never return, so that an uphill cycle can run, that a dose of Si or B limits itself, and that just one layer of a compound film can react in a cycle, and mixes freely. It also assumes that H and a co-reactant's own species don't crowd the precursor's, though in DFT's layers they do. Many windows rest on that, so a note gives rev-vdW-DF2's value with shared crowding where it differs. Each cycle has its own list of steps, whose choice can change a carbon-bearing precursor's growth hundreds of times, and decide whether there is any. A full layer can jam, since a step's products need their whole size in it, which can give a false lack of growth. Growth can be very sensitive to those sizes: making one residue 7% smaller cut one cycle's a hundredfold, and giving fragments that differ only in H their own sizes, in place of one, moved some onsets by over 200 K, in several functionals alike. Growth counts as the film's where it's near its composition, the precursor doesn't go on depositing with its residues, and no one foreign solid stays favoured, with over one atom a nm² of its foreign elements on the face, through all the doses (in unlimited growth, the precursor's) of the last cycle, or of most of the last ones where they swing. One usually is after some dose, so a real film may be impure. Growth doesn't count as self-limited where a longer dose of the precursor, or of a co-reactant with Al or Zn, was found to raise the deposit steeply, to several layers. All four functionals put every checked deposition from a halide, a carbonyl or RuO4 too far uphill, by about half of its enthalpy's mean size, so a lack of growth, or etching, may be false even where they agree. This model missed our pass mark against published processes (70% of each outcome right, and temperatures within 50 K, better than guessing their median and 75% in order). So did an earlier version, whose cases guided its changes. It ran at its own doses, on flat faces, and is fitted to no case, but wasn't built blind to any. Growth counted, self-limited or not, at any temperature that the paper tried, unless one foreign solid stayed favoured. The figures are rev-vdW-DF2's. Its new cases are too few for a pass. Of 6 processes that grew the metal, it grew it in 3, but all of those are just old cases with one more dose. In 6 that grew an oxide or a nitride, it grew no metal, but nothing else either. For 7 precursors, its temperatures of decomposition were a mean 219 K from the published ones (42% of the absolute temperature; +162 K with its sign), or 120 K (23%; +40 K) if their carbon can become graphite, against 85 K for guessing their median. Many of the published ones are only upper bounds, and one is disputed. On the old cases, which are no test of the changes, it grew the metal in 19 of the 24 that did (RPBE in 4, and rev-vdW-DF2 in 2 if every adsorbate crowds every other), and wrongly in 3 of the 11 that didn't. It was off by 78 K (16%; +58 K) in 18 lowest reported temperatures of growth, against 47 K for guessing, and by 267 K (50%; +255 K) in 8 of decomposition, or 126 K (24%; +37 K) with graphite, against 86 K. Temperatures outside 50 to 650 °C count as those ends, and without graphite 9 of the 15 precursors didn't decompose below 650 °C. Most of the processes that grew the metal burn the ligands of Ru, Rh or Ir, and none confirms the model's growth from a chloride, or of a silicide or an aluminide. The model also missed our pass mark on published processes for Co, Cu, Ni, Pt, W and four nitrides, with no silicide or aluminide among them. They were listed beforehand, but the model was then changed after runs on closely related cycles, and a few weren't calculated. In rev-vdW-DF2 it grew the metal in 13 of 15 that did (7 if every adsorbate crowds every other, and 4 in RPBE), though two of those were only a Cu precursor's own decomposition. The count stayed at 13 until more of nitrogen's steps were added, which made it 14, but that came after these results had been seen, so the gain is no test. It grew the metal in just 2 of 12 more that had been set aside as poorer tests. It grew a conducting nitride in 2 of 10 that did, and only from 450 °C. Of 28 that gave an oxide, another nitride or nothing, it wrongly grew the conductor in 11 (4 with that crowding), and nothing in 14. With O₂ or O₃ as the only co-reactant, all 12 processes of Co, Cu, Ni and W really gave oxides, but it gave the metal in 7. It was off by a mean 122 K (23% of the absolute temperature; +89 K with its sign) in 11 lowest reported temperatures of growth, most of all on the nitrides, against 79 K for guessing their median. In 11 temperatures of decomposition, many only bounds and none on Cu or Ni, it was off by 264 K (51%; +264 K), or 135 K (26%; +84 K) with graphite, against 66 K. Those figures count as 650 °C the 2 that didn't grow below that, and the 7 that didn't decompose (1 with graphite)."], "members": [{"member": "(CH3)2NNH2", "note": "The precursor's carbon has no sink in the model's main runs, so any that stays shuts the face, and limits the growth by assumption. A lack of deposition by the precursor alone, or a window's upper end, is therefore no sign that it's stable. In the other limit, if its carbon can also become graphite with no barrier, which may be too easy, the precursor alone first goes on depositing at 300 °C in rev-vdW-DF2. Only bare C atoms and chains become graphite, so any other fragments can jam the face, and delay that by over 100 K. At 225 °C in optB88-vdW the cycles don't settle, but swing, and their mean is given. Such swings need the model's uniform layer, and may not be real.", "rev-vdW-DF2": 0.0, "r²SCAN+rVV10": 0.0, "optB88-vdW": 0.0, "RPBE": 0.0}, {"member": "(CH3)3CNH2", "note": "The precursor's carbon has no sink in the model's main runs, so any that stays shuts the face, and limits the growth by assumption. A lack of deposition by the precursor alone, or a window's upper end, is therefore no sign that it's stable. In the other limit, if its carbon can also become graphite with no barrier, which may be too easy, the precursor alone first goes on depositing at 300 °C in rev-vdW-DF2. Only bare C atoms and chains become graphite, so any other fragments can jam the face, and delay that by over 100 K.", "rev-vdW-DF2": 0.0, "r²SCAN+rVV10": 0.0, "optB88-vdW": 0.0, "RPBE": 0.0}, {"member": "CH3CH(CH3)OH", "note": "The precursor's carbon has no sink in the model's main runs, so any that stays shuts the face, and limits the growth by assumption. A lack of deposition by the precursor alone, or a window's upper end, is therefore no sign that it's stable. In the other limit, if its carbon can also become graphite with no barrier, which may be too easy, the precursor alone first goes on depositing at 300 °C in rev-vdW-DF2. Only bare C atoms and chains become graphite, so any other fragments can jam the face, and delay that by over 100 K.", "rev-vdW-DF2": 0.0, "r²SCAN+rVV10": 0.0, "optB88-vdW": 0.0, "RPBE": 0.0}, {"member": "CH3CH2I and then H2", "note": "The precursor's carbon has no sink in the model's main runs, so any that stays shuts the face, and limits the growth by assumption. A lack of deposition by the precursor alone, or a window's upper end, is therefore no sign that it's stable. In the other limit, if its carbon can also become graphite with no barrier, which may be too easy, the precursor alone first goes on depositing at 300 °C in rev-vdW-DF2. Only bare C atoms and chains become graphite, so any other fragments can jam the face, and delay that by over 100 K. ", "rev-vdW-DF2": 0.0, "r²SCAN+rVV10": 100.0, "optB88-vdW": 0.0, "RPBE": 0.0}, {"member": "CH3CH2OH", "note": "The precursor's carbon has no sink in the model's main runs, so any that stays shuts the face, and limits the growth by assumption. A lack of deposition by the precursor alone, or a window's upper end, is therefore no sign that it's stable. In the other limit, if its carbon can also become graphite with no barrier, which may be too easy, the precursor alone first goes on depositing at 300 °C in rev-vdW-DF2. Only bare C atoms and chains become graphite, so any other fragments can jam the face, and delay that by over 100 K.", "rev-vdW-DF2": 0.0, "r²SCAN+rVV10": 0.0, "optB88-vdW": 0.0, "RPBE": 0.0}, {"member": "CH3OH", "note": "The precursor's carbon has no sink in the model's main runs, so any that stays shuts the face, and limits the growth by assumption. A lack of deposition by the precursor alone, or a window's upper end, is therefore no sign that it's stable. In the other limit, if its carbon can also become graphite with no barrier, which may be too easy, the precursor alone first goes on depositing at 300 °C in rev-vdW-DF2. Only bare C atoms and chains become graphite, so any other fragments can jam the face, and delay that by over 100 K.", "rev-vdW-DF2": 0.0, "r²SCAN+rVV10": 0.0, "optB88-vdW": 0.0, "RPBE": 0.0}, {"member": "H2", "note": "The precursor's carbon has no sink in the model's main runs, so any that stays shuts the face, and limits the growth by assumption. A lack of deposition by the precursor alone, or a window's upper end, is therefore no sign that it's stable. In the other limit, if its carbon can also become graphite with no barrier, which may be too easy, the precursor alone first goes on depositing at 300 °C in rev-vdW-DF2. Only bare C atoms and chains become graphite, so any other fragments can jam the face, and delay that by over 100 K. ", "rev-vdW-DF2": 0.0, "r²SCAN+rVV10": 100.0, "optB88-vdW": 0.0, "RPBE": 0.0}, {"member": "H2O", "note": "With shared crowding, 0 K. The precursor's own deposition leaves 0 K of rev-vdW-DF2's window if its carbon can also become graphite with no barrier. At 350 °C rev-vdW-DF2 favours solid C after Ru(tmm)(CO)3, by 1.08 eV an atom; and RuO2 after H2O, by 0.19 eV an atom. The model keeps such atoms on top, for another dose to remove, so a real film may be less pure, or that solid. The precursor's carbon has no sink in the model's main runs, so any that stays shuts the face, and limits the growth by assumption. A lack of deposition by the precursor alone, or a window's upper end, is therefore no sign that it's stable. In the other limit, if its carbon can also become graphite with no barrier, which may be too easy, the precursor alone first goes on depositing at 300 °C in rev-vdW-DF2. Only bare C atoms and chains become graphite, so any other fragments can jam the face, and delay that by over 100 K.", "rev-vdW-DF2": 125.0, "r²SCAN+rVV10": 100.0, "optB88-vdW": 75.0, "RPBE": 50.0}, {"member": "HCHO", "note": "The precursor's carbon has no sink in the model's main runs, so any that stays shuts the face, and limits the growth by assumption. A lack of deposition by the precursor alone, or a window's upper end, is therefore no sign that it's stable. In the other limit, if its carbon can also become graphite with no barrier, which may be too easy, the precursor alone first goes on depositing at 300 °C in rev-vdW-DF2. Only bare C atoms and chains become graphite, so any other fragments can jam the face, and delay that by over 100 K.", "rev-vdW-DF2": 0.0, "r²SCAN+rVV10": 0.0, "optB88-vdW": 0.0, "RPBE": 0.0}, {"member": "HCOOH", "note": "With shared crowding, 0 K. The precursor's own deposition leaves 0 K of rev-vdW-DF2's window if its carbon can also become graphite with no barrier. At 375 °C rev-vdW-DF2 favours solid C after Ru(tmm)(CO)3, by 1.13 eV an atom. The model keeps such atoms on top, for another dose to remove, so a real film may be less pure, or that solid. The precursor's carbon has no sink in the model's main runs, so any that stays shuts the face, and limits the growth by assumption. A lack of deposition by the precursor alone, or a window's upper end, is therefore no sign that it's stable. In the other limit, if its carbon can also become graphite with no barrier, which may be too easy, the precursor alone first goes on depositing at 300 °C in rev-vdW-DF2. Only bare C atoms and chains become graphite, so any other fragments can jam the face, and delay that by over 100 K.", "rev-vdW-DF2": 25.0, "r²SCAN+rVV10": 0.0, "optB88-vdW": 0.0, "RPBE": 0.0}, {"member": "HI and then H2", "note": "The precursor's carbon has no sink in the model's main runs, so any that stays shuts the face, and limits the growth by assumption. A lack of deposition by the precursor alone, or a window's upper end, is therefore no sign that it's stable. In the other limit, if its carbon can also become graphite with no barrier, which may be too easy, the precursor alone first goes on depositing at 300 °C in rev-vdW-DF2. Only bare C atoms and chains become graphite, so any other fragments can jam the face, and delay that by over 100 K. ", "rev-vdW-DF2": 0.0, "r²SCAN+rVV10": 100.0, "optB88-vdW": 0.0, "RPBE": 0.0}, {"member": "N2H4", "note": "With shared crowding, 0 K. The precursor's own deposition leaves 0 K of rev-vdW-DF2's window if its carbon can also become graphite with no barrier. At 350 °C rev-vdW-DF2 favours solid C after Ru(tmm)(CO)3, by 1.15 eV an atom. The model keeps such atoms on top, for another dose to remove, so a real film may be less pure, or that solid. The precursor's carbon has no sink in the model's main runs, so any that stays shuts the face, and limits the growth by assumption. A lack of deposition by the precursor alone, or a window's upper end, is therefore no sign that it's stable. In the other limit, if its carbon can also become graphite with no barrier, which may be too easy, the precursor alone first goes on depositing at 300 °C in rev-vdW-DF2. Only bare C atoms and chains become graphite, so any other fragments can jam the face, and delay that by over 100 K.", "rev-vdW-DF2": 75.0, "r²SCAN+rVV10": 75.0, "optB88-vdW": 75.0, "RPBE": 75.0}, {"member": "N2O", "note": "With shared crowding, 0 K. The precursor's own deposition leaves 0 K of rev-vdW-DF2's window if its carbon can also become graphite with no barrier. At 350 °C rev-vdW-DF2 favours solid C after Ru(tmm)(CO)3, by 1.00 eV an atom; and RuO2 after N2O, by 0.04 eV an atom. The model keeps such atoms on top, for another dose to remove, so a real film may be less pure, or that solid. The precursor's carbon has no sink in the model's main runs, so any that stays shuts the face, and limits the growth by assumption. A lack of deposition by the precursor alone, or a window's upper end, is therefore no sign that it's stable. In the other limit, if its carbon can also become graphite with no barrier, which may be too easy, the precursor alone first goes on depositing at 300 °C in rev-vdW-DF2. Only bare C atoms and chains become graphite, so any other fragments can jam the face, and delay that by over 100 K.", "rev-vdW-DF2": 100.0, "r²SCAN+rVV10": 100.0, "optB88-vdW": 50.0, "RPBE": 0.0}, {"member": "NH3", "note": "The precursor's carbon has no sink in the model's main runs, so any that stays shuts the face, and limits the growth by assumption. A lack of deposition by the precursor alone, or a window's upper end, is therefore no sign that it's stable. In the other limit, if its carbon can also become graphite with no barrier, which may be too easy, the precursor alone first goes on depositing at 300 °C in rev-vdW-DF2. Only bare C atoms and chains become graphite, so any other fragments can jam the face, and delay that by over 100 K.", "rev-vdW-DF2": 0.0, "r²SCAN+rVV10": 0.0, "optB88-vdW": 0.0, "RPBE": 0.0}, {"member": "NH3 and then H2", "note": "The precursor's carbon has no sink in the model's main runs, so any that stays shuts the face, and limits the growth by assumption. A lack of deposition by the precursor alone, or a window's upper end, is therefore no sign that it's stable. In the other limit, if its carbon can also become graphite with no barrier, which may be too easy, the precursor alone first goes on depositing at 300 °C in rev-vdW-DF2. Only bare C atoms and chains become graphite, so any other fragments can jam the face, and delay that by over 100 K. ", "rev-vdW-DF2": 0.0, "r²SCAN+rVV10": 100.0, "optB88-vdW": 0.0, "RPBE": 0.0}, {"member": "O2", "note": "With shared crowding, 0 K. The precursor's own deposition leaves 200 K of rev-vdW-DF2's window if its carbon can also become graphite with no barrier. At 250 °C rev-vdW-DF2 favours solid C after Ru(tmm)(CO)3, by 1.01 eV an atom; and RuO2 after O2, by 0.72 eV an atom. The model keeps such atoms on top, for another dose to remove, so a real film may be less pure, or that solid. The precursor's carbon has no sink in the model's main runs, so any that stays shuts the face, and limits the growth by assumption. A lack of deposition by the precursor alone, or a window's upper end, is therefore no sign that it's stable. In the other limit, if its carbon can also become graphite with no barrier, which may be too easy, the precursor alone first goes on depositing at 300 °C in rev-vdW-DF2. Only bare C atoms and chains become graphite, so any other fragments can jam the face, and delay that by over 100 K. RuO2 leaves as fast as its vapour pressure in the model allows at 500 °C in RPBE. That rate is an upper bound, and the pressure can be several powers of ten off, so any etching, onset or end of growth there is unsure.", "rev-vdW-DF2": 300.0, "r²SCAN+rVV10": 275.0, "optB88-vdW": 275.0, "RPBE": 275.0}, {"member": "O2 and then CH3OH", "note": "With shared crowding, 25 K. The precursor's own deposition leaves 225 K of rev-vdW-DF2's window if its carbon can also become graphite with no barrier. At 225 °C rev-vdW-DF2 favours solid C after Ru(tmm)(CO)3, by 1.01 eV an atom; and RuO2 after O2, by 0.74 eV an atom; and C after CH3OH, by 0.26 eV an atom. The model keeps such atoms on top, for another dose to remove, so a real film may be less pure, or that solid. The precursor's carbon has no sink in the model's main runs, so any that stays shuts the face, and limits the growth by assumption. A lack of deposition by the precursor alone, or a window's upper end, is therefore no sign that it's stable. In the other limit, if its carbon can also become graphite with no barrier, which may be too easy, the precursor alone first goes on depositing at 300 °C in rev-vdW-DF2. Only bare C atoms and chains become graphite, so any other fragments can jam the face, and delay that by over 100 K. RuO2 leaves as fast as its vapour pressure in the model allows at 500 °C in RPBE. That rate is an upper bound, and the pressure can be several powers of ten off, so any etching, onset or end of growth there is unsure.", "rev-vdW-DF2": 325.0, "r²SCAN+rVV10": 325.0, "optB88-vdW": 250.0, "RPBE": 275.0}, {"member": "O2 and then H2", "note": "With shared crowding, 50 K. The precursor's own deposition leaves 200 K of rev-vdW-DF2's window if its carbon can also become graphite with no barrier. At 250 °C rev-vdW-DF2 favours solid C after Ru(tmm)(CO)3, by 1.01 eV an atom; and RuO2 after O2, by 0.72 eV an atom. The model keeps such atoms on top, for another dose to remove, so a real film may be less pure, or that solid. The precursor's carbon has no sink in the model's main runs, so any that stays shuts the face, and limits the growth by assumption. A lack of deposition by the precursor alone, or a window's upper end, is therefore no sign that it's stable. In the other limit, if its carbon can also become graphite with no barrier, which may be too easy, the precursor alone first goes on depositing at 300 °C in rev-vdW-DF2. Only bare C atoms and chains become graphite, so any other fragments can jam the face, and delay that by over 100 K. RuO2 leaves as fast as its vapour pressure in the model allows at 500 °C in RPBE. That rate is an upper bound, and the pressure can be several powers of ten off, so any etching, onset or end of growth there is unsure.", "rev-vdW-DF2": 300.0, "r²SCAN+rVV10": 275.0, "optB88-vdW": 275.0, "RPBE": 250.0}, {"member": "O2 and then NH3", "note": "With shared crowding, 0 K. The precursor's own deposition leaves 200 K of rev-vdW-DF2's window if its carbon can also become graphite with no barrier. At 250 °C rev-vdW-DF2 favours solid C after Ru(tmm)(CO)3, by 1.01 eV an atom; and RuO2 after O2, by 0.72 eV an atom; and RuO2 after NH3, by 0.48 eV an atom. The model keeps such atoms on top, for another dose to remove, so a real film may be less pure, or that solid. The precursor's carbon has no sink in the model's main runs, so any that stays shuts the face, and limits the growth by assumption. A lack of deposition by the precursor alone, or a window's upper end, is therefore no sign that it's stable. In the other limit, if its carbon can also become graphite with no barrier, which may be too easy, the precursor alone first goes on depositing at 300 °C in rev-vdW-DF2. Only bare C atoms and chains become graphite, so any other fragments can jam the face, and delay that by over 100 K. RuO2 leaves as fast as its vapour pressure in the model allows at 500 °C in RPBE. That rate is an upper bound, and the pressure can be several powers of ten off, so any etching, onset or end of growth there is unsure.", "rev-vdW-DF2": 300.0, "r²SCAN+rVV10": 275.0, "optB88-vdW": 275.0, "RPBE": 275.0}, {"member": "O3", "note": "With shared crowding, 0 K. The precursor's own deposition leaves 200 K of rev-vdW-DF2's window if its carbon can also become graphite with no barrier. At 250 °C rev-vdW-DF2 favours solid C after Ru(tmm)(CO)3, by 1.01 eV an atom; and RuO2 after O3, by 0.84 eV an atom. The model keeps such atoms on top, for another dose to remove, so a real film may be less pure, or that solid. The precursor's carbon has no sink in the model's main runs, so any that stays shuts the face, and limits the growth by assumption. A lack of deposition by the precursor alone, or a window's upper end, is therefore no sign that it's stable. In the other limit, if its carbon can also become graphite with no barrier, which may be too easy, the precursor alone first goes on depositing at 300 °C in rev-vdW-DF2. Only bare C atoms and chains become graphite, so any other fragments can jam the face, and delay that by over 100 K.", "rev-vdW-DF2": 300.0, "r²SCAN+rVV10": 275.0, "optB88-vdW": 275.0, "RPBE": 300.0}, {"member": "O3 and then H2", "note": "With shared crowding, 50 K. The precursor's own deposition leaves 200 K of rev-vdW-DF2's window if its carbon can also become graphite with no barrier. At 250 °C rev-vdW-DF2 favours solid C after Ru(tmm)(CO)3, by 1.01 eV an atom; and RuO2 after O3, by 0.84 eV an atom. The model keeps such atoms on top, for another dose to remove, so a real film may be less pure, or that solid. The precursor's carbon has no sink in the model's main runs, so any that stays shuts the face, and limits the growth by assumption. A lack of deposition by the precursor alone, or a window's upper end, is therefore no sign that it's stable. In the other limit, if its carbon can also become graphite with no barrier, which may be too easy, the precursor alone first goes on depositing at 300 °C in rev-vdW-DF2. Only bare C atoms and chains become graphite, so any other fragments can jam the face, and delay that by over 100 K.", "rev-vdW-DF2": 300.0, "r²SCAN+rVV10": 275.0, "optB88-vdW": 275.0, "RPBE": 250.0}, {"member": "chd", "note": "The precursor's carbon has no sink in the model's main runs, so any that stays shuts the face, and limits the growth by assumption. A lack of deposition by the precursor alone, or a window's upper end, is therefore no sign that it's stable. In the other limit, if its carbon can also become graphite with no barrier, which may be too easy, the precursor alone first goes on depositing at 300 °C in rev-vdW-DF2. Only bare C atoms and chains become graphite, so any other fragments can jam the face, and delay that by over 100 K.", "rev-vdW-DF2": 0.0, "r²SCAN+rVV10": 0.0, "optB88-vdW": 0.0, "RPBE": 0.0}], "agreement": {"margin": 25.0, "all methods but RPBE": {"on_each_member's_sign": {"agree": 9, "disagree": 0, "too_close_to_tell": 13}, "on_each_pair's_order": {"agree": 123, "disagree": 0, "too_close_to_tell": 108}}, "all methods": {"on_each_member's_sign": {"agree": 8, "disagree": 0, "too_close_to_tell": 14}, "on_each_pair's_order": {"agree": 114, "disagree": 0, "too_close_to_tell": 117}}, "r²SCAN+rVV10 against rev-vdW-DF2": {"on_each_member's_sign": {"agree": 9, "disagree": 0, "too_close_to_tell": 13}, "on_each_pair's_order": {"agree": 123, "disagree": 0, "too_close_to_tell": 108}, "mean_difference": 10.2, "mean_absolute_difference_as_percent_of_the_mean_size": 26.7, "mean_absolute_difference_in_changes_between_members_as_percent_of_their_mean_size": 31.1}, "optB88-vdW against rev-vdW-DF2": {"on_each_member's_sign": {"agree": 9, "disagree": 0, "too_close_to_tell": 13}, "on_each_pair's_order": {"agree": 135, "disagree": 0, "too_close_to_tell": 96}, "mean_difference": -14.8, "mean_absolute_difference_as_percent_of_the_mean_size": 15.1, "mean_absolute_difference_in_changes_between_members_as_percent_of_their_mean_size": 15.4}, "RPBE against rev-vdW-DF2": {"on_each_member's_sign": {"agree": 8, "disagree": 0, "too_close_to_tell": 14}, "on_each_pair's_order": {"agree": 122, "disagree": 0, "too_close_to_tell": 109}, "mean_difference": -18.2, "mean_absolute_difference_as_percent_of_the_mean_size": 18.6, "mean_absolute_difference_in_changes_between_members_as_percent_of_their_mean_size": 20.4}}}]}